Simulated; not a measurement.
{"formula": "Fr2HgSe2", "space_group": "Pbam", "property": "orbital make-up of the electronic states", "method": {"name": "r²SCAN+rVV10, with Löwdin's projections of the states", "program": "our DFT code", "known_error": "In our tests on 61 crystals, our DFT code and VASP agreed within 0.05 eV on a centre and 1 point on a share nine times in ten, but another choice of orbitals often changes a share by 10 to 60% of itself, and typically moves a centre by 0.1 eV, or by 0.3 for an early metal's d and 0.7 for a metal's p."}, "notes": ["Our DFT code projects the states on free atoms' orbitals, made orthogonal by Löwdin's method, and our own script averages over energy, so counts and shares are approximate.", "A shell's centre is the mean energy of the middle 80% of its filled states, over all its element's atoms, and its marks are the means around their 10% and 90% points. Its count includes its share of the bonds, so a formally empty shell has one too.", "Energies are from the valence-band top, and states are counted down to −17 eV. A shell may have gaps between its marks, so its centre is a mean and needn't be a level. Weight in a distant band can pull a mark far out, and the centre too.", "The shares of the highest filled and the lowest empty state are means over any states that are degenerate with them. Those within 0.3 eV can differ, since a flatter band nearby can outweigh that state.", "These states are calculated without spin–orbit coupling, which would split Hg 5d and Se 4p.", "The remaining notes are on the crystal's structure and ground state.", "Nearly all the compounds of Fr from which the hull is built are copies of like elements' compounds, so a missing competing phase is likelier than usual.", "The gap in r²SCAN+rVV10 is typically 20 to 30% too narrow, by our tests."], "caution": "Some of these results are doubtful; see the notes after them.", "structure": {"cell": {"a": 8.363, "b": 10.455, "c": 4.794}, "sites": [["Fr", "4g", 0.1006, 0.3252, 0], ["Hg", "2b", 0, 0, 0.5], ["Se", "4h", 0.2293, 0.5846, 0.5]], "relaxed_in": "r²SCAN+rVV10", "starting_structure": "a guess, made by putting other elements into another crystal's structure, with its cell estimated from like compounds, by learned potentials and a fit to DFT's volumes"}, "values": {"filled_shells": {"Hg 5d": {"electrons_per_atom": 9.9, "centre_eV": -6.59, "lower_mark_eV": -7.1, "upper_mark_eV": -6.4}, "Se 4p": {"electrons_per_atom": 5.1, "centre_eV": -0.97, "lower_mark_eV": -3.6, "upper_mark_eV": -0.2}}, "shares_within_0.3_eV_of_the_valence_band_top_percent": {"Se 4p": 92, "Hg 5d": 3, "the rest": 5}, "shares_within_0.3_eV_of_the_conduction_band_bottom_percent": {"Se 4p": 31, "Hg 5d": 4, "the rest": 64}, "shares_of_the_highest_filled_state_percent": {"Se 4p": 94, "Hg 5d": 2, "the rest": 3}, "shares_of_the_lowest_empty_state_percent": {"Se 4p": 27, "Hg 5d": 5, "the rest": 68}}, "ground_state": {"method": "r²SCAN+rVV10", "program": "our DFT code", "energy_above_hull_meV_per_atom": 0, "magnetic_order": "none"}, "notes_on_the_results": {"notes": ["The rest of the states lies in shells that aren't named, such as most elements' outer s, or in no orbital, as between the atoms. At the conduction-band bottom it is so large that the named shells are a poor description. Most metals' empty p shells aren't projected on, so their neighbours' counts and shares take in part of that weight."]}, "run_times": {"this_property": ["Our DFT code, r²SCAN+rVV10 single point with density of states (10 atoms, 54 k-points, 504-point k-mesh for the density of states): 58 s on 16 vCPUs (Intel Xeon)."]}}